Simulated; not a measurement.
{"series": "Pairs of Al on a site of Zn with a defect on a site of Zn in wurtzite ZnO, at the charge +1", "what_changes": "the partner", "about": "These values are gathered from the members' own records, and the series may have further members that aren't given here. A pair of members is compared in the methods that have both. The methods disagree on it if two put it in opposite orders, each by more than any stated margin, and it's otherwise too close to tell if one is within that margin. Signs are counted likewise. A percentage is null where the mean size is within the margin. Agreement between methods doesn't show that they're right.", "quantities": [{"quantity": "the relaxation volume with the Fermi level tied to the conduction band's edge, in Å³", "methods_and_checks": ["Plane-wave PAW DFT, from supercells' stresses, with each method on its own lattice. Against measurements, and as a share of their mean size, HSE06 missed the volumes of 12 dopants in Si, Ge, GaAs and diamond by 20% on average, the pressure shifts of 16 levels in Si, Ge, GaAs and InP by 19%, and the traceless dipoles of 6 defects in Si and diamond by 26%, with every clear sign right. Most of those levels' shifts are largely the band's own. No other host was checked, and so no oxide or nitride."], "members": [{"member": "Ag on a site of Zn", "HSE06": 6.6, "DD-r²SCAN": 6.4, "r²SCAN": 6.2}, {"member": "Cu on a site of Zn", "HSE06": 0.1, "DD-r²SCAN": 0.3, "r²SCAN": -0.2, "HSEsol": 0.2}, {"member": "a vacancy of Zn", "HSE06": 4.6, "DD-r²SCAN": 4.6, "HSEsol": 3.4}], "agreement": {"margin": 0.7, "all methods": {"on_each_member's_sign": {"agree": 2, "disagree": 0, "too_close_to_tell": 1}, "on_each_pair's_order": {"agree": 3, "disagree": 0}}, "DD-r²SCAN against HSE06": {"on_each_member's_sign": {"agree": 2, "disagree": 0, "too_close_to_tell": 1}, "on_each_pair's_order": {"agree": 3, "disagree": 0}, "mean_difference": 0.0, "mean_absolute_difference_as_percent_of_the_mean_size": 3.5, "mean_absolute_difference_in_changes_between_members_as_percent_of_their_mean_size": 6.2}, "r²SCAN against HSE06": {"on_each_member's_sign": {"agree": 1, "disagree": 0, "too_close_to_tell": 1}, "on_each_pair's_order": {"agree": 1, "disagree": 0}, "mean_difference": -0.35, "mean_absolute_difference_as_percent_of_the_mean_size": 10.4, "mean_absolute_difference_in_changes_between_members_as_percent_of_their_mean_size": 1.5}, "HSEsol against HSE06": {"on_each_member's_sign": {"agree": 1, "disagree": 0, "too_close_to_tell": 1}, "on_each_pair's_order": {"agree": 1, "disagree": 0}, "mean_difference": -0.55, "mean_absolute_difference_as_percent_of_the_mean_size": 27.7, "mean_absolute_difference_in_changes_between_members_as_percent_of_their_mean_size": 28.9}}}]}